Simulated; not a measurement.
{"subject": "a clean grain boundary", "material": "CoSi2 (fluorite)", "boundary": "Σ11 (113)[1-10] symmetric tilt boundary", "method": "Plane-wave PAW DFT in our DFT code, at 0 K, without vibrations or spin–orbit coupling. The cell is a periodic bicrystal of 90 atoms, with two equivalent boundaries about 12 Å apart. r²SCAN relaxed its atoms (to 0.01 eV/Å, from a shaken start in place of the program's test for saddles) and its third vector, with the other two held at r²SCAN's bulk lattice. The boundary's energy is the bicrystal's excess over the perfect crystal, on the same k-points in the plane. The work of separation is the energy to part one boundary into two faces in the same repeat, so it has no plastic work and no larger reconstruction. The faces are as the cut leaves them, and may keep part of the boundary. r²SCAN relaxed the faces on a coarser mesh, and their energy is on the bicrystal's. The values in PBEsol and RPBE are single points on r²SCAN's structures, scaled evenly to each method's own bulk volume. The bicrystal's mesh has 70 k-points, a Gaussian smearing of 0.15 eV is extrapolated to none, and the smooth cutoff's middle is 510 eV in r²SCAN, 450 eV in PBEsol and 450 eV in RPBE. The search for lower electronic states was on for these energies.", "search": "Potentials only proposed the structures. 2,272 trials, many with annealing, varied the grains' slide and the boundary's number of atoms, in repeats of up to 4 coincidence cells, at the crystal's own composition. Most ran on the learned potential NEP89, and the learned potential PET-MAD ranked the best. The first two searches, which were independent, ended on the same energy. r²SCAN relaxed 4 candidates, and this is the lowest that ended soundly, or the simplest within 0.003 J/m² plus 0.7% of it. The cut is the weakest that the potential found among 77 flat and wavy ones, with the two weakest compared in r²SCAN.", "lab_check": "Our energies of conducting compounds' boundaries have no lab check, as we found no usable measurement.", "our_tests": "These are of samples from all our crystals. Of 62 boundaries searched again, about three times as long and from other seeds, 4 fell by 3 to 5% in energy and no other by over 1%. In 30, grains 1.7 times as thick changed the energy by 1.3% on average (at most 6.5%), and the excess volume by 0.03 Å (10% of its mean). Relaxing 13 again, with no symmetry and the program's own tolerances and test for saddles, left 12 within 0.5%, while one grain of the other transformed. On six, VASP's r²SCAN was within 3% of our DFT code's in the work of separation, and in the energy within 4%, or 0.003 J/m² for a twin of 0.02.", "doubts": ["Its work of separation is an upper bound, as a larger repeat or a further search may find a weaker cut.", "Some of these results are doubtful; see the notes after them."], "geometry": {"relation": "The upper grain is the lower one turned by 180° about the boundary's normal.", "disorientation_deg": 50.5, "lower_grain's_directions": {"x": "[1-10]", "y": "[33-2]"}, "r²SCAN_lattice_constants_A": [5.316, 5.316, 5.316], "in_series": ["symmetric tilt about [1-10], at 50.5° (the tilt angle, which is 0° on (001))", "symmetric tilt about [11-2], at 63.0° (the tilt angle, which is 0° on (1-10))", "the misorientation of the (113) twin, on other planes through [1-10], at 0.0° (the plane's inclination to (113))"]}, "boundary_energy_J_m2": {"r²SCAN": 1.024, "PBEsol": 0.899, "RPBE": 0.822}, "work_of_separation_J_m2": {"r²SCAN": 3.26, "PBEsol": 3.49, "RPBE": 2.6}, "agreement": "The methods agree on the sign of the boundary's energy, and span 20% of r²SCAN's value. The methods agree on the sign of the work of separation, and span 27% of r²SCAN's value.", "r²SCAN_form": {"about": "A bond joins unlike atoms within 2.88 Å, so any between like atoms go uncounted. An atom is disturbed if its nearest shells, of twelve or more atoms, lie, as a root mean square, over a tenth of the shortest bond from their places in either grain. A hole's radius is the distance from its middle to the nearest nucleus. Counts are for one boundary.", "excess_volume_A3_per_A2": 0.06, "repeat_in_coincidence_cells": 2, "repeat's_area_A2": 46.9, "the_boundary's_plane_is": "no mirror or glide plane", "disturbed_atoms_per_nm2": 44.8, "net_bonds_missing_per_nm2": -2.1, "bonds_cut_in_separation_per_nm2": 23.5, "shortest_distances_A": {"bicrystal": {"Co–Co": 2.54, "Co–Si": 2.19, "Si–Si": 2.24}, "bulk": {"Co–Co": 3.76, "Co–Si": 2.3, "Si–Si": 2.66}}, "roomiest_hole's_radius_A": {"bicrystal": 2.29, "bulk": 2.3}}, "r²SCAN_sites": {"about": "The 12 most disturbed of the boundary's unlike sites, and then the bulk's.", "columns": ["element", "height_over_the_boundary_A", "in_each_repeat", "bonds", "shortest_bond_A", "mean_bond_A", "voronoi_volume_A3"], "rows": [["Co", -1.31, 1, 7, 2.29, 2.35, 10.9], ["Si", 0.04, 1, 4, 2.27, 2.33, 14.7], ["Si", 0.04, 1, 4, 2.28, 2.33, 14.8], ["Si", 1.13, 1, 3, 2.19, 2.26, 12.7], ["Si", 1.1, 1, 3, 2.2, 2.28, 13.2], ["Co", -0.07, 1, 9, 2.4, 2.48, 12.2], ["Si", -1.13, 1, 4, 2.2, 2.34, 12.1], ["Co", -0.03, 1, 9, 2.37, 2.47, 12.2], ["Si", -1.13, 1, 3, 2.21, 2.32, 13.5], ["Si", 1.38, 1, 4, 2.3, 2.41, 14.2], ["Si", 1.49, 1, 4, 2.26, 2.38, 13.7], ["Co", -2.07, 1, 8, 2.2, 2.32, 10.5], ["Co", "bulk", null, 8, 2.3, 2.3, 10.6], ["Si", "bulk", null, 4, 2.3, 2.3, 13.5]]}, "r²SCAN_other_forms": [{"repeat_in_coincidence_cells": 3, "boundary_energy_J_m2": 1.115, "excess_volume_A3_per_A2": 0.21}, {"repeat_in_coincidence_cells": 4, "boundary_energy_J_m2": 1.144, "excess_volume_A3_per_A2": 0.03}], "r²SCAN_structure": {"about": "The relaxed bicrystal, in Cartesian Å. One boundary lies at z = 12.08, and the other at about 0.", "cell": [[7.517, 0.0, 0.0], [1.879, 6.233, 0.0], [0.0, 0.0, 24.167]], "atoms": ["Si 5.77 3.03 0.04", "Si 1.75 3.00 0.04", "Si 3.74 4.72 1.10", "Si 7.53 4.78 1.13", "Si 3.75 0.21 1.38", "Si 7.53 0.15 1.49", "Co 5.64 4.11 2.03", "Co 1.87 4.05 2.05", "Si 5.64 1.80 2.29", "Si 1.88 1.77 2.29", "Si 3.77 3.49 3.28", "Si 7.50 3.49 3.29", "Co 3.76 1.21 3.45", "Co 7.51 1.21 3.48", "Si 1.88 5.19 4.05", "Si 5.64 5.20 4.06", "Si 1.89 0.64 4.72", "Si 5.63 0.65 4.74", "Co 3.76 4.63 5.25", "Co 7.51 4.63 5.26", "Si 3.76 2.32 5.55", "Si 7.51 2.33 5.56", "Si 1.88 4.05 6.43", "Si 5.64 4.05 6.44", "Co 1.88 1.74 6.73", "Co 5.64 1.75 6.77", "Si 3.75 5.73 7.25", "Si 7.52 5.73 7.26", "Si 7.52 1.18 7.95", "Si 3.75 1.18 7.96", "Co 5.64 5.18 8.51", "Co 1.88 5.17 8.51", "Si 1.89 2.85 8.68", "Si 5.63 2.89 8.74", "Si 7.45 4.61 9.68", "Si 3.84 4.59 9.70", "Co 7.55 2.32 10.00", "Co 3.73 2.27 10.01", "Si 7.49 0.05 10.49", "Si 5.65 6.14 10.61", "Co 1.88 4.00 10.77", "Si 1.88 1.54 10.95", "Si 5.64 1.71 10.96", "Co 7.59 5.64 12.01", "Co 3.70 5.58 12.06", "Si 3.63 3.21 12.12", "Si 7.64 3.24 12.12", "Si 5.65 1.51 13.19", "Si 1.87 1.45 13.22", "Si 5.65 6.02 13.47", "Si 1.87 6.08 13.57", "Co 3.75 2.12 14.11", "Co 7.53 2.19 14.14", "Si 3.76 4.43 14.37", "Si 7.51 4.47 14.38", "Si 5.63 2.75 15.36", "Si 1.89 2.74 15.37", "Co 5.63 5.03 15.54", "Co 1.88 5.02 15.57", "Si 7.52 1.04 16.13", "Si 3.76 1.04 16.14", "Si 7.51 5.59 16.81", "Si 3.76 5.58 16.83", "Co 5.64 1.61 17.33", "Co 1.88 1.60 17.35", "Si 5.63 3.91 17.63", "Si 1.89 3.91 17.64", "Si 7.52 2.19 18.51", "Si 3.76 2.18 18.53", "Co 7.52 4.49 18.81", "Co 3.76 4.48 18.85", "Si 5.65 0.51 19.33", "Si 1.87 0.50 19.34", "Si 1.87 5.05 20.03", "Si 5.65 5.05 20.04", "Co 3.76 1.06 20.59", "Co 7.52 1.07 20.59", "Si 7.51 3.38 20.76", "Si 3.76 3.35 20.83", "Si 1.95 1.62 21.76", "Si 5.56 1.64 21.78", "Co 1.85 3.91 22.08", "Co 5.66 3.96 22.10", "Si 1.90 6.19 22.57", "Si 3.75 0.09 22.69", "Co 7.51 2.23 22.85", "Si 7.52 4.69 23.04", "Si 3.75 4.53 23.04", "Co 1.81 0.60 24.09", "Co 5.70 0.65 24.14"]}, "notes_on_the_results": {"doubts": ["So one of another composition may be lower.", "In r²SCAN the cleaved cell is spin-polarised."]}, "run_times": ["search for the boundary's low forms, on the learned potential NEP89 (in LAMMPS) and the learned potential PET-MAD, 2 runs: 1,220 to 1,227 s each on 16 vCPUs (AMD EPYC, Intel Xeon).", "r²SCAN relaxation of the bulk, in our DFT code (3 atoms): 19 s on 16 vCPUs (AMD EPYC).", "r²SCAN relaxation of one form of the boundary, with single points of it and of the perfect crystal, in our DFT code, 2 runs (54 to 90 atoms): 167 to 194 s each on 16 vCPUs (AMD EPYC).", "r²SCAN relaxation of one form of the boundary, with single points of it and of the perfect crystal, in our DFT code, 2 runs (150 to 198 atoms): 211 to 387 s each on 32 vCPUs (AMD EPYC).", "choice of the supercell (180 atoms): 1 s on 16 vCPUs (AMD EPYC).", "r²SCAN relaxation of the boundary's supercell, in our DFT code, 2 runs (180 atoms): 83 to 90 s each on 16 vCPUs (AMD EPYC).", "search for the weakest cut, on the learned potential PET-MAD (90 atoms): 99 s on 16 vCPUs (Intel Xeon).", "r²SCAN relaxation and single point of the cleaved cell, in our DFT code, 2 runs (90 atoms): 480 to 502 s each on 32 vCPUs (AMD EPYC).", "r²SCAN single points of the bicrystal and the perfect crystal, in our DFT code (90 atoms): 439 s on 16 vCPUs (AMD EPYC).", "PBEsol relaxation of the bulk, in our DFT code (3 atoms): 15 s on 16 vCPUs (AMD EPYC).", "PBEsol single points of the bicrystal and the perfect crystal, in our DFT code (90 atoms): 195 s on 16 vCPUs (AMD EPYC).", "PBEsol single point of the cleaved cell, in our DFT code (90 atoms): 96 s on 32 vCPUs (AMD EPYC).", "RPBE relaxation of the bulk, in our DFT code (3 atoms): 15 s on 16 vCPUs (AMD EPYC).", "RPBE single points of the bicrystal and the perfect crystal, in our DFT code (90 atoms): 211 s on 16 vCPUs (AMD EPYC).", "RPBE single point of the cleaved cell, in our DFT code (90 atoms): 106 s on 32 vCPUs (AMD EPYC).", "r²SCAN single points of the bicrystal and the perfect crystal, in our DFT code, 2 runs (150 to 198 atoms): 444 to 1,172 s each on 32 vCPUs (AMD EPYC)."]}